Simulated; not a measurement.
{"material": "P-4m2 AlInP₂(100) [zincblende (110)] on I-42d ZnSnAs₂(110)", "family": "junctions of semiconductors and insulators", "design": {"substrate": "ZnSnAs2", "film": "AlInP2", "fit": 1}, "method": "One abrupt interface between two stoichiometric slabs in vacuum, at 0 K, with the film strained to the substrate. Indices are on the axes of each space group's standard setting. Each crystal was relaxed beforehand in r²SCAN+rVV10 in VASP. The learned potential PET-MAD ranked its faces and endings, and with D3 chose the arrangement, and but for magnetic metals and some other magnets set the film's thinning and inner displacements and each slab's far face, which DFT holds as they are. r²SCAN+rVV10 in our DFT code (PAW, 480 eV, dipole correction) relaxed up to 6 Å on each side of the interface, and the same atoms of each slab alone, for up to three pairs of endings. The values are those of the pair with the highest work of separation less the cost of its two cuts, which is the potential's less what the bare slabs gain in DFT. Band edges are those of the unstrained bulk crystals in HSE06, plus any spin–orbit shift from r²SCAN in VASP, lined up by the atoms' potentials in each slab's middle, and followed to the interface along any field there.", "check_against_measurements": {"summary": "The valence offsets were compared with published measurements on 103 pairs, whatever face was measured, and the conduction offsets on 40, many of them derived from measured gaps. They were 0.91 and 0.93 eV off (root mean square). Half of the valence offsets were within 0.38 eV, but 19 missed by over 1 eV, and the worst by 3.9 eV. Sorted afterwards, those with a face that is said to be made neutral by a partly filled plane, or with a warning of a field, did no better than predicting no change, and those with a gap of over 6 eV were about 1.2 eV off. The work and the dipole are unchecked. About a fifth of the library was added after this comparison: most of its magnets, ordered alloys and semimetals, every crystal of over 24 atoms, and those with Pr, Nd or a noble gas.", "properties": {"valence offset": {"bar": "missed, with a mean error in a change of 0.92 eV, against a bar of 0.35 and 1.76 for predicting no change", "least_change_taken_as_resolved": "0.95 eV"}, "conduction offset": {"bar": "missed, with a mean error in a change of 0.70 eV, against a bar of 0.35 and 1.42 for predicting no change", "least_change_taken_as_resolved": "0.95 eV"}}}, "known_limit": "Our DFT code often warns that a k-mesh, which is shifted off Γ, lacks the crystal's symmetry. For 107 bulk crystals with that warning, the HSE06 gaps were within 0.1 eV of VASP's. Its effect on the slabs is untested.", "warnings": ["Under this face, AlInP₂'s ordered cell has planes with unlike shares of In and Al, where a random alloy's are alike. So its bare levels and the values belong to this ordering and ending, and needn't be the alloy's.", "AlInP₂ is a small ordered cell, which stands for a crystal whose mixed atoms are usually disordered. Its gap and band edges may differ from a random one's by a few tenths of an eV.", "Nothing tests how far the two crystals would react in time, or whether this interface could be grown. Other faces, endings or oxygen contents can give very different values."], "substrate": {"formula": "ZnSnAs2", "space_group": "I-42d", "lattice_lengths_A": [5.851, 5.851, 11.709], "face": "(110)", "cells_in_the_ending": 1, "outer_planes_before_relaxing": "ZnSnAs₂, ZnSnAs₂ at 2.2 Å", "on_the_relaxed_bare_face": "each element's outermost atom lies at a depth of 0.0 Å for As, 0.7 Å for Sn and 0.8 Å for Zn", "hse06_gap_eV": 0.64, "r2scan_rvv10_gap_without_spin_orbit_coupling_eV": 0.35, "spin_orbit_coupling_included": true, "bare_ionisation_energy_eV": 5.13, "bare_electron_affinity_eV": 4.48}, "film": {"formula": "AlInP2", "space_group": "P-4m2", "lattice_lengths_A": [4.0, 4.0, 5.688], "face": "(100)", "cells_in_the_ending": 1, "outer_planes_before_relaxing": "AlP, InP at 2.0 Å", "on_the_relaxed_bare_face": "each element's outermost atom lies at a depth of 0.0 Å for P, 0.6 Å for Al and 2.0 Å for In", "note": "The lattice lengths are the unstrained crystal's, and the bare levels the strained film's.", "hse06_gap_eV": 2.19, "r2scan_rvv10_gap_without_spin_orbit_coupling_eV": 1.84, "spin_orbit_coupling_included": true, "bare_ionisation_energy_eV": 6.05, "bare_electron_affinity_eV": 3.86}, "fit": "2 cells of AlInP₂(100) on 1 of ZnSnAs₂(110), with [011] along [1-11], in 48.4 Å² and 84 atoms; the film is strained by +3.4% and +2.9% in the plane and −1.8% along its normal", "values": {"valence_offset_eV": -0.88, "conduction_offset_eV": 0.67, "work_of_separation_J_per_m2": 1.83, "shortest_distance_across_A": 2.36, "interface_dipole_eV": 0.04, "alignment": "straddling (type I), with the lower conduction edge in ZnSnAs₂ and the higher valence edge in ZnSnAs₂"}, "standard_errors": {}, "definitions": {"valence_offset_eV": "The film's valence edge less the substrate's.", "conduction_offset_eV": "The film's conduction edge less the substrate's.", "work_of_separation_J_per_m2": "The energy to part the interface into two relaxed slabs, with the film still strained.", "shortest_distance_across_A": "The shortest distance between an atom of the substrate and one of the film.", "interface_dipole_eV": "How far joining raises the film's levels against the substrate's, from where a common vacuum level puts them."}, "search": ["the learned potential PET-MAD, with D3's dispersion, relaxed 32 placings of 2 pairs of endings, and has a work of separation of 1.84 J/m² for this one", "ZnSnAs₂ ends, before relaxing and in one cell of its face, in ZnSnAs₂, ZnSnAs₂ at 2.2 Å", "AlInP₂ ends, before relaxing and in one cell of its face, in AlP, InP at 2.0 Å", "AlInP₂'s indices are on its ordered cell's axes, and its (100) is the (110) face of its parent zincblende"], "other_endings": ["in the same DFT with AlInP₂ ending in InP, AlP at 2.0 Å, which ranks 0.21 J/m² behind: valence offset −0.84 eV, conduction offset +0.71 eV, dipole −0.06 eV and work of separation 1.62 J/m², with a bare ionisation energy of 5.91 eV for AlInP₂ and P–Zn nearest across (its joined cell's furthest atom, of As, moved 0.13 Å)"], "bonding": "shortest distance across 2.36 Å (P–Zn, the film's atom first); contacts within 1.17 times their covalent radii and 0.7 Å of both atoms' shortest: P–Zn 2.1 per nm² at 2.36 Å, Al–As 4.1 per nm² at 2.46–2.49 Å, P–Sn 2.1 per nm² at 2.55 Å", "structure": {"cell_A": [[7.169, 0.0, 0.0], [-2.394, 6.757, 0.0], [0.0, 0.0, 53.76]], "symbols": "As Zn Sn As As Zn Sn As As Zn Sn As As Zn Sn As As Zn Sn As As Zn Sn As As Zn Sn As As Zn Sn As As Zn Sn As As Zn Sn As As Zn Sn As In P Al P In P Al P In P Al P In P Al P In P Al P In P Al P In P Al P In P Al P In P Al P In P Al P", "substrate_atoms": 44, "positions_from_the_learned_potential_A": [[4.86, 4.08, 6.62], [2.67, 3.09, 7.28], [-2.02, 6.59, 7.25], [2.6, 0.79, 6.57], [1.25, 4.32, 8.8], [3.51, 0.04, 8.75], [-1.18, 3.35, 8.87], [5.87, 0.74, 9.01], [2.34, 0.76, 10.83], [-2.39, 6.75, 10.98], [2.39, 3.39, 10.96], [4.85, 4.29, 11.06], [6.03, 0.92, 12.92], [-1.2, 3.38, 13.02], [3.58, 0.0, 13.02], [1.14, 4.14, 13.12], [4.72, 4.14, 14.99], [2.39, 3.38, 15.09], [-0.0, 0.0, 15.09], [2.45, 0.92, 15.19], [1.25, 4.3, 17.06], [1.19, 6.76, 17.16], [-1.2, 3.38, 17.16], [5.92, 0.77, 17.25], [2.33, 0.77, 19.13], [-0.0, 0.0, 19.23], [2.39, 3.38, 19.23], [4.83, 4.3, 19.32], [6.03, 0.92, 21.2], [5.97, 3.38, 21.29], [3.58, 0.0, 21.29], [1.14, 4.14, 21.39], [4.72, 4.14, 23.26], [2.39, 3.37, 23.35], [0.0, 0.0, 23.36], [2.45, 0.93, 23.46], [1.26, 4.32, 25.3], [3.56, 0.02, 25.46], [-1.18, 3.37, 25.41], [5.91, 0.76, 25.52], [2.37, 0.72, 27.47], [-0.0, 0.09, 27.52], [2.38, 3.33, 27.44], [4.82, 4.34, 27.56], [-2.0, 6.47, 46.64], [2.65, 0.66, 47.19], [1.26, 6.71, 45.17], [5.9, 0.9, 45.15], [-2.33, 6.71, 43.13], [2.53, 0.74, 43.17], [1.24, 6.72, 41.19], [5.88, 0.91, 41.2], [-2.34, 6.72, 39.23], [2.51, 0.76, 39.23], [1.24, 6.72, 37.26], [5.88, 0.91, 37.27], [-2.34, 6.72, 35.3], [2.51, 0.76, 35.3], [1.25, 6.73, 33.35], [5.89, 0.91, 33.33], [-2.35, 6.74, 31.34], [2.51, 0.75, 31.41], [3.66, 0.02, 29.44], [5.91, 0.9, 29.34], [2.78, 3.1, 46.64], [5.03, 4.04, 47.19], [-1.13, 3.33, 45.17], [1.12, 4.28, 45.15], [2.45, 3.34, 43.13], [4.92, 4.12, 43.17], [-1.15, 3.34, 41.19], [1.1, 4.29, 41.2], [2.44, 3.35, 39.23], [4.9, 4.14, 39.23], [-1.15, 3.34, 37.26], [1.1, 4.29, 37.27], [2.44, 3.35, 35.3], [4.9, 4.14, 35.3], [-1.14, 3.34, 33.35], [1.11, 4.29, 33.33], [2.46, 3.33, 31.38], [4.91, 4.15, 31.4], [-1.15, 3.3, 29.48], [1.1, 4.3, 29.41]], "relaxed_positions_A": [[4.86, 4.08, 6.62], [2.67, 3.09, 7.28], [-2.02, 6.59, 7.25], [2.6, 0.79, 6.57], [1.25, 4.32, 8.8], [3.51, 0.04, 8.75], [-1.18, 3.35, 8.87], [5.87, 0.74, 9.01], [2.34, 0.76, 10.83], [-2.39, 6.75, 10.98], [2.39, 3.39, 10.96], [4.85, 4.29, 11.06], [6.03, 0.92, 12.92], [-1.2, 3.38, 13.02], [3.58, 0.0, 13.02], [1.14, 4.14, 13.12], [4.72, 4.14, 14.99], [2.39, 3.38, 15.09], [0.0, 0.0, 15.09], [2.45, 0.92, 15.19], [1.25, 4.3, 17.06], [1.19, 6.76, 17.16], [-1.2, 3.38, 17.16], [5.92, 0.77, 17.25], [2.33, 0.77, 19.13], [0.0, 0.0, 19.23], [2.39, 3.38, 19.23], [4.83, 4.3, 19.32], [6.03, 0.92, 21.2], [5.97, 3.38, 21.29], [3.58, 0.0, 21.29], [1.14, 4.14, 21.39], [4.72, 4.14, 23.26], [2.39, 3.37, 23.35], [0.0, 0.0, 23.36], [2.45, 0.93, 23.46], [1.26, 4.32, 25.3], [3.56, 0.02, 25.46], [-1.18, 3.37, 25.41], [5.91, 0.76, 25.52], [2.37, 0.72, 27.47], [-0.0, 0.09, 27.52], [2.38, 3.33, 27.44], [4.82, 4.34, 27.56], [-2.0, 6.47, 46.64], [2.65, 0.66, 47.19], [1.26, 6.71, 45.17], [5.9, 0.9, 45.15], [-2.33, 6.71, 43.13], [2.53, 0.74, 43.17], [1.24, 6.72, 41.19], [5.88, 0.91, 41.2], [-2.34, 6.72, 39.23], [2.51, 0.76, 39.23], [1.24, 6.72, 37.26], [5.88, 0.91, 37.27], [-2.34, 6.72, 35.3], [2.51, 0.76, 35.3], [1.25, 6.73, 33.35], [5.89, 0.91, 33.33], [-2.35, 6.74, 31.34], [2.51, 0.75, 31.41], [3.66, 0.02, 29.44], [5.91, 0.9, 29.34], [2.78, 3.1, 46.64], [5.03, 4.04, 47.19], [-1.13, 3.33, 45.17], [1.12, 4.28, 45.15], [2.45, 3.34, 43.13], [4.92, 4.12, 43.17], [-1.15, 3.34, 41.19], [1.1, 4.29, 41.2], [2.44, 3.35, 39.23], [4.9, 4.14, 39.23], [-1.15, 3.34, 37.26], [1.1, 4.29, 37.27], [2.44, 3.35, 35.3], [4.9, 4.14, 35.3], [-1.14, 3.34, 33.35], [1.11, 4.29, 33.33], [2.46, 3.33, 31.38], [4.91, 4.15, 31.4], [-1.15, 3.3, 29.48], [1.1, 4.3, 29.41]], "largest_force_eV_per_A": 0.073}, "run_times": ["structure search with the learned potential PET-MAD and D3 (84 atoms): 235 s on 16 vCPUs (AMD EPYC).", "r²SCAN+rVV10 potentials and edges of a bulk crystal in our DFT code, 2 runs (4 to 8 atoms): 5 to 6 s each on 16 vCPUs (AMD EPYC).", "HSE06 band edges of a bulk crystal in our DFT code, 2 runs (4 to 8 atoms): 7 to 9 s each on 16 vCPUs (AMD EPYC).", "r²SCAN+rVV10 relaxation of a slab in our DFT code, 5 runs (40 to 84 atoms): 22 to 221 s each on 16 vCPUs (AMD EPYC, Intel Xeon).", "r²SCAN+rVV10 single point of a slab in our DFT code, 5 runs (40 to 84 atoms): 18 to 106 s each on 16 vCPUs (AMD EPYC, Intel Xeon)."]}